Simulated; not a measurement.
{"formula": "SrAlSi", "space_group": "P6_3/mmc", "property": "plasma frequency and Fermi velocity", "method": {"name": "r²SCAN", "program": "The DFT code and BoltzTraP2 26.3.1", "known_error": "In our tests on 28 metals, its plasma frequencies missed the measured ones by 13% in the median and were mostly too high, most of all in the magnets Fe and FeSn, at 1.7 and 2.6 times the measured."}, "notes": ["BoltzTraP2 interpolated the bands from 704 irreducible k-points. The sums over the Fermi surface are at 300 K, without spin–orbit coupling. The plasma frequency is Drude's, unscreened. All electrons are taken to have one mean free path λ, which isn't calculated. Correlations that make electrons heavier are left out."], "structure": {"cell": {"a": 4.253, "c": 28.65}, "sites": [["Sr", "2a", 0, 0, 0], ["Sr", "4e", 0, 0, 0.1669], ["Al", "2c", "1/3", "2/3", 0.25], ["Al", "4f", "1/3", "2/3", 0.0858], ["Si", "2d", "1/3", "2/3", 0.75], ["Si", "4f", "1/3", "2/3", 0.5811]], "relaxed_in": "r²SCAN", "starting_structure": "a guess, made by putting other elements into another crystal's structure, and relaxing or resizing it with learned potentials"}, "values": {"plasma_frequency_eV": 3.72, "rms_fermi_velocity_1e5_m_per_s": 5.73, "resistivity_times_mean_free_path_1e-16_ohm_m2": 21.0, "lowest_plasma_frequency_eV": 2.67, "highest_plasma_frequency_eV": 4.14, "resistivity_times_mean_free_path_along_best_axis_1e-16_ohm_m2": 17.1, "resistivity_times_mean_free_path_along_worst_axis_1e-16_ohm_m2": 38.5}, "ground_state": {"method": "r²SCAN", "program": "dft", "energy_above_hull_meV_per_atom": 0, "magnetic_order": "none"}, "notes_on_the_results": {"notes": ["The plasma frequency is 4.14 eV in the ab plane and 2.67 along c, with a root mean square of 3.72. On their own k-mesh, these sums have 0.40 states per eV and atom at the Fermi level.", "The resistivity times λ is 17.1 × 10⁻¹⁶ Ω m² in the ab plane and 38.5 along c, with a harmonic mean of 21.0."]}, "run_times": {"this_property": ["r²SCAN single point with band energies, 9 runs (18 atoms, 162 k-points): from 12 s (bands at 32 k-points) to 85 s (bands at 704 k-points) on 16 vCPUs, summing to 5.3 min.", "BoltzTraP2, band interpolation and Boltzmann transport, 5 runs (18 atoms, 8 bands): from 4 s (32 irreducible k-points) to 15 s (704 irreducible k-points) on 4 vCPUs (AMD EPYC), summing to 33 s.", "Together these used 87 vCPU-minutes."]}}